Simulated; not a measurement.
{"material": "Fddd TiSi₂(010) on Fm-3m LiCl(100)", "family": "metals on semiconductors and insulators", "design": {"substrate": "LiCl", "film": "TiSi2", "fit": 1}, "method": "One abrupt interface between two stoichiometric slabs in vacuum, at 0 K, with the film strained to the substrate. Indices are on the axes of each space group's standard setting. Each crystal was relaxed beforehand in r²SCAN+rVV10 in VASP. The learned potential PET-MAD ranked its faces and endings, and with D3 chose the arrangement, and but for magnetic metals and some other magnets set the film's thinning and inner displacements and each slab's far face, which DFT holds as they are. r²SCAN+rVV10 in our DFT code (PAW, 480 eV, dipole correction) relaxed up to 6 Å on each side of the interface, and the same atoms of each slab alone, for up to three pairs of endings. The values are those of the pair with the highest work of separation less the cost of its two cuts, which is the potential's less what the bare slabs gain in DFT. Band edges are those of the unstrained bulk crystals in HSE06, plus any spin–orbit shift from r²SCAN in VASP, lined up by the atoms' potentials in each slab's middle, and followed to the interface along any field there.", "check_against_measurements": {"summary": "The barriers were compared with published measurements on 249 pairs, whatever face was measured and with a pair's two barriers related by its measured gap, and were 0.45 eV off for electrons and 0.53 for holes (root mean square), with the largest misses on wide gaps. Their differences between two substrates under one metal beat predicting none, though for electrons only narrowly without the gaps of over 5 eV, but those between two metals on one substrate didn't: they were 0.44 eV off against 0.38, though 70% of those measured at 0.2 eV or more had the right sign. The works were compared with those of 62 pairs, mostly from liquid drops on ceramics or glass and then raised by 28% (the median by which the solid metals' calculated surface energies exceed their liquids' measured surface tensions), and were 0.76 J/m² too high on average, most of all on nitrides, SiC and diamond, and their differences were worse than predicting none (1.04 against 0.54 J/m²). The dipole is unchecked. Where two metals' barriers were calculated to differ by 0.65 eV or more, the measured difference was typically a third of that, so a ranking of metals is the calculation's, and may not hold in real contacts. The 25 electron barriers that were calculated at 0.6 eV or less, with 1.5 eV or more for holes, were 0.5 eV too low on average. About a fifth of the library was added after this comparison: most of its magnets, ordered alloys and semimetals, every crystal of over 24 atoms, and those with Pr, Nd or a noble gas. Eleven electron barriers with those metals, seven of them Cr's, were then 0.77 eV off, or 0.43 without Cr on BN, which was 2.2 eV too low. Three more were stopped unfinished.", "properties": {"electron barrier": {"bar": "missed, with an error in a change of substrate of 0.63 eV, against a bar of 0.40 and 1.31 for predicting no change", "least_change_taken_as_resolved": "0.65 eV"}, "hole barrier": {"bar": "missed, with an error in a change of substrate of 0.80 eV, against a bar of 0.40 and 1.71 for predicting no change", "least_change_taken_as_resolved": "0.8 eV"}}, "failed": {"a barrier's change between two metals on one substrate": "an error of 0.44 eV, against a bar of 0.40 and 0.38 for predicting no change", "work of separation": "an error in a change of 1.04 J/m², against a bar of 0.45 and 0.54 for predicting no change"}}, "known_limit": "Against measurements of liquid metals on crystals with a gap, this method's works of separation did worse than predicting no change. They are those of ideal, clean faces, and can be many times the measured ones, above all on diamond, SiC and nitrides. Our DFT code often warns that a k-mesh, which is shifted off Γ, lacks the crystal's symmetry. For 107 bulk crystals with that warning, the HSE06 gaps were within 0.1 eV of VASP's. Its effect on the slabs is untested.", "warnings": ["Nothing tests how far the two crystals would react in time, or whether this interface could be grown. Other faces, endings or oxygen contents can give very different values."], "caution": "Some of these results are doubtful; see the notes after them.", "substrate": {"formula": "LiCl", "space_group": "Fm-3m", "lattice_lengths_A": [5.083, 5.083, 5.083], "face": "(100)", "cells_in_the_ending": 1, "outer_planes_before_relaxing": "LiCl, LiCl at 2.5 Å", "on_the_relaxed_bare_face": "each element's outermost atom lies at a depth of 0.0 Å for Cl and 0.2 Å for Li", "hse06_gap_eV": 7.89, "r2scan_rvv10_gap_without_spin_orbit_coupling_eV": 7.33, "spin_orbit_coupling_included": false, "bare_ionisation_energy_eV": 7.85, "bare_electron_affinity_eV": -0.05}, "film": {"formula": "TiSi2", "space_group": "Fddd", "lattice_lengths_A": [4.777, 8.226, 8.508], "face": "(010)", "cells_in_the_ending": 1, "outer_planes_before_relaxing": "Si, Ti at 0.7 Å, Si at 1.4 Å, Si at 2.1 Å", "on_the_relaxed_bare_face": "each element's outermost atom lies at a depth of 0.0 Å for Si and 0.6 Å for Ti", "note": "The lattice lengths are the unstrained crystal's, and the bare levels the strained film's.", "bare_work_function_eV": 4.6}, "fit": "3 cells of TiSi₂(010) on 5 of LiCl(100), with [10-1] along [001], in 64.6 Å² and 134 atoms; the film is strained by +4.7% and +1.2% in the plane and −0.5% along its normal", "values": {"electron_barrier_eV": 3.45, "hole_barrier_eV": 4.45, "work_of_separation_J_per_m2": 0.32, "shortest_distance_across_A": 2.67, "interface_dipole_eV": 1.2}, "standard_errors": {}, "definitions": {"electron_barrier_eV": "The substrate's conduction edge less the Fermi level.", "hole_barrier_eV": "The Fermi level less the substrate's valence edge.", "work_of_separation_J_per_m2": "The energy to part the interface into two relaxed slabs, with the film still strained.", "shortest_distance_across_A": "The shortest distance between an atom of the substrate and one of the film.", "interface_dipole_eV": "How far joining raises the film's levels against the substrate's, from where a common vacuum level puts them."}, "search": ["the learned potential PET-MAD, with D3's dispersion, relaxed 32 placings, and has a work of separation of 0.53 J/m² for this one", "LiCl ends, before relaxing and in one cell of its face, in LiCl, LiCl at 2.5 Å", "TiSi₂ ends, before relaxing and in one cell of its face, in Si, Ti at 0.7 Å, Si at 1.4 Å, Si at 2.1 Å"], "other_endings": [], "bonding": "shortest distance across 2.67 Å (Ti–Cl, the film's atom first); contacts within 1.17 times their covalent radii and 0.7 Å of both atoms' shortest: Ti–Cl 3.1 per nm² at 2.67–2.72 Å, Si–Li 1.5 per nm² at 2.79 Å", "structure": {"cell_A": [[3.594, 3.594, 0.0], [-10.782, 7.188, 0.0], [0.0, 0.0, 44.8]], "symbols": "Li Cl Li Cl Li Cl Li Cl Li Cl Li Cl Li Cl Li Cl Li Cl Li Cl Li Cl Li Cl Li Cl Li Cl Li Cl Li Cl Li Cl Li Cl Li Cl Li Cl Li Cl Li Cl Li Cl Li Cl Li Cl Li Cl Li Cl Li Cl Li Cl Li Cl Li Cl Li Cl Li Cl Li Cl Li Cl Li Cl Li Cl Li Cl Li Cl Li Cl Si Ti Si Si Ti Si Si Ti Si Si Ti Si Si Ti Si Si Ti Si Si Ti Si Si Ti Si Si Ti Si Si Ti Si Si Ti Si Si Ti Si Si Ti Si Si Ti Si Si Ti Si Si Ti Si Si Ti Si Si Ti Si", "substrate_atoms": 80, "positions_from_the_learned_potential_A": [[-5.39, 8.99, 6.77], [-7.18, 7.19, 6.59], [-7.18, 7.19, 9.13], [-5.39, 8.98, 9.2], [-5.39, 8.98, 11.72], [-7.19, 7.19, 11.72], [-7.19, 7.19, 14.26], [-5.39, 8.98, 14.26], [-5.39, 8.98, 16.8], [-7.19, 7.19, 16.8], [-7.19, 7.19, 19.34], [-5.39, 8.98, 19.34], [-5.37, 8.99, 21.75], [-7.22, 7.24, 22.08], [-6.96, 7.02, 24.52], [-5.17, 8.88, 25.04], [-1.79, 5.39, 6.77], [-3.59, 3.59, 6.59], [-3.58, 3.6, 9.13], [-1.8, 5.39, 9.2], [-1.8, 5.39, 11.72], [-3.59, 3.59, 11.72], [-3.59, 3.59, 14.26], [-1.8, 5.39, 14.26], [-1.8, 5.39, 16.8], [-3.59, 3.59, 16.8], [-3.59, 3.59, 19.34], [-1.8, 5.39, 19.34], [-1.79, 5.39, 21.78], [-3.61, 3.59, 21.76], [-3.59, 3.62, 24.09], [-1.8, 5.37, 24.21], [-5.39, 5.39, 6.77], [-3.59, 7.19, 6.59], [-3.58, 7.19, 9.13], [-5.39, 5.39, 9.2], [-5.39, 5.39, 11.72], [-3.59, 7.19, 11.72], [-3.59, 7.19, 14.26], [-5.39, 5.39, 14.26], [-5.39, 5.39, 16.8], [-3.59, 7.19, 16.8], [-3.59, 7.19, 19.34], [-5.39, 5.39, 19.34], [-5.36, 5.4, 21.85], [-3.64, 7.26, 21.9], [-3.43, 7.13, 24.41], [-5.26, 5.37, 24.38], [-8.98, 8.99, 6.77], [-7.18, 10.78, 6.59], [-10.77, 7.19, 9.13], [-8.98, 8.98, 9.2], [1.8, 1.8, 11.72], [0.0, 0.0, 11.72], [0.0, 0.0, 14.26], [1.8, 1.8, 14.26], [1.8, 1.8, 16.8], [0.0, 0.0, 16.8], [0.0, 0.0, 19.34], [1.8, 1.8, 19.34], [1.79, 1.8, 21.78], [-7.15, 10.73, 22.11], [-0.2, 0.18, 24.58], [1.62, 1.94, 24.86], [-1.79, 1.8, 6.77], [0.0, 3.59, 6.59], [0.01, 3.6, 9.13], [-1.8, 1.79, 9.2], [-1.8, 1.8, 11.72], [0.0, 3.59, 11.72], [0.0, 3.59, 14.26], [-1.8, 1.8, 14.26], [-1.8, 1.8, 16.8], [0.0, 3.59, 16.8], [0.0, 3.59, 19.34], [-1.8, 1.8, 19.34], [-1.81, 1.78, 21.85], [0.03, 3.52, 21.88], [-0.14, 3.65, 24.38], [-1.95, 1.82, 24.38], [-4.91, 7.36, 38.21], [-2.3, 7.47, 37.58], [-4.0, 5.61, 36.84], [-6.45, 6.3, 36.47], [-4.64, 8.1, 35.67], [-2.26, 7.47, 34.87], [-4.05, 5.69, 34.35], [-6.44, 6.29, 33.62], [-4.65, 8.09, 32.94], [-5.84, 3.9, 32.29], [-4.04, 5.7, 31.6], [-6.44, 6.31, 30.9], [-4.65, 8.09, 30.32], [-5.81, 3.92, 29.63], [-8.92, 6.91, 28.82], [-6.32, 6.13, 28.44], [-4.69, 8.12, 27.54], [-2.43, 7.1, 27.11], [1.08, 1.37, 38.21], [-7.09, 8.67, 37.58], [-8.8, 6.81, 36.84], [-0.46, 0.31, 36.47], [1.35, 2.11, 35.67], [-7.05, 8.66, 34.87], [-8.84, 6.89, 34.35], [-0.45, 0.3, 33.62], [1.34, 2.1, 32.94], [-7.04, 8.69, 32.29], [-8.85, 6.9, 31.59], [3.13, 3.88, 30.8], [1.33, 2.09, 30.29], [-7.03, 8.7, 29.57], [0.76, 4.44, 28.71], [3.13, 3.9, 28.18], [1.34, 2.08, 27.48], [-7.35, 7.75, 27.18], [-3.72, 2.57, 38.21], [-1.1, 2.68, 37.58], [0.79, 4.41, 36.84], [-1.66, 5.1, 36.47], [-3.44, 3.31, 35.67], [-1.06, 2.67, 34.87], [0.74, 4.49, 34.35], [-1.65, 5.09, 33.62], [-3.45, 3.3, 32.94], [-1.05, 2.7, 32.29], [0.74, 4.48, 31.59], [-1.65, 5.08, 30.9], [-3.44, 3.29, 30.37], [-1.09, 2.65, 29.59], [-3.99, 5.73, 28.72], [-1.64, 5.12, 28.42], [-3.44, 3.31, 27.7], [-0.88, 3.22, 27.11]], "relaxed_positions_A": [[-5.39, 8.99, 6.77], [-7.18, 7.19, 6.59], [-7.18, 7.19, 9.13], [-5.39, 8.98, 9.2], [-5.39, 8.98, 11.72], [-7.19, 7.19, 11.72], [-7.19, 7.19, 14.26], [-5.39, 8.98, 14.26], [-5.39, 8.98, 16.8], [-7.19, 7.19, 16.8], [-7.19, 7.19, 19.34], [-5.39, 8.98, 19.34], [-5.42, 9.0, 21.8], [-7.24, 7.23, 22.05], [-7.05, 7.01, 24.53], [-5.21, 8.79, 25.07], [-1.79, 5.39, 6.77], [-3.59, 3.59, 6.59], [-3.58, 3.6, 9.13], [-1.8, 5.39, 9.2], [-1.8, 5.39, 11.72], [-3.59, 3.59, 11.72], [-3.59, 3.59, 14.26], [-1.8, 5.39, 14.26], [-1.8, 5.39, 16.8], [-3.59, 3.59, 16.8], [-3.59, 3.59, 19.34], [-1.8, 5.39, 19.34], [-1.8, 5.37, 21.81], [-3.61, 3.58, 21.75], [-3.64, 3.58, 24.12], [-1.83, 5.35, 24.21], [-5.39, 5.39, 6.77], [-3.59, 7.19, 6.59], [-3.58, 7.19, 9.13], [-5.39, 5.39, 9.2], [-5.39, 5.39, 11.72], [-3.59, 7.19, 11.72], [-3.59, 7.19, 14.26], [-5.39, 5.39, 14.26], [-5.39, 5.39, 16.8], [-3.59, 7.19, 16.8], [-3.59, 7.19, 19.34], [-5.39, 5.39, 19.34], [-5.38, 5.4, 21.88], [-3.65, 7.26, 21.86], [-3.47, 7.11, 24.41], [-5.3, 5.36, 24.31], [-8.98, 8.99, 6.77], [-7.18, 10.78, 6.59], [-10.77, 7.19, 9.13], [-8.98, 8.98, 9.2], [1.8, 1.8, 11.72], [0.0, 0.0, 11.72], [0.0, 0.0, 14.26], [1.8, 1.8, 14.26], [1.8, 1.8, 16.8], [0.0, 0.0, 16.8], [0.0, 0.0, 19.34], [1.8, 1.8, 19.34], [1.77, 1.8, 21.89], [-7.16, 10.73, 21.99], [-0.29, 0.26, 25.13], [1.64, 1.93, 24.84], [-1.79, 1.8, 6.77], [0.0, 3.59, 6.59], [0.01, 3.6, 9.13], [-1.8, 1.79, 9.2], [-1.8, 1.8, 11.72], [0.0, 3.59, 11.72], [0.0, 3.59, 14.26], [-1.8, 1.8, 14.26], [-1.8, 1.8, 16.8], [0.0, 3.59, 16.8], [0.0, 3.59, 19.34], [-1.8, 1.8, 19.34], [-1.77, 1.73, 21.88], [0.02, 3.53, 21.85], [-0.12, 3.64, 24.39], [-1.95, 1.81, 24.33], [-4.87, 7.38, 38.33], [-2.25, 7.49, 37.69], [-3.96, 5.63, 36.96], [-6.4, 6.32, 36.59], [-4.6, 8.12, 35.78], [-2.21, 7.49, 34.98], [-4.0, 5.71, 34.47], [-6.4, 6.31, 33.74], [-4.6, 8.11, 33.06], [-5.8, 3.92, 32.41], [-3.99, 5.72, 31.66], [-6.4, 6.34, 30.96], [-4.6, 8.11, 30.4], [-5.73, 3.97, 29.7], [-8.96, 6.96, 28.95], [-6.24, 6.16, 28.49], [-4.65, 8.18, 27.61], [-2.35, 7.18, 27.15], [1.12, 1.39, 38.33], [-7.05, 8.69, 37.69], [-8.75, 6.83, 36.96], [-0.41, 0.33, 36.59], [1.39, 2.13, 35.78], [-7.0, 8.69, 34.98], [-8.8, 6.91, 34.47], [-0.41, 0.32, 33.74], [1.39, 2.12, 33.06], [-7.0, 8.71, 32.41], [-8.79, 6.91, 31.67], [3.19, 3.91, 30.89], [1.39, 2.11, 30.37], [-7.0, 8.7, 29.6], [0.81, 4.44, 28.81], [3.16, 3.93, 28.11], [1.39, 2.09, 27.54], [-7.42, 7.6, 27.22], [-3.67, 2.59, 38.33], [-1.06, 2.7, 37.69], [0.83, 4.44, 36.96], [-1.61, 5.12, 36.59], [-3.4, 3.33, 35.78], [-1.01, 2.7, 34.98], [0.79, 4.51, 34.47], [-1.6, 5.12, 33.74], [-3.4, 3.32, 33.06], [-1.01, 2.72, 32.41], [0.79, 4.51, 31.65], [-1.59, 5.12, 30.96], [-3.38, 3.32, 30.47], [-1.04, 2.67, 29.67], [-3.91, 5.8, 28.77], [-1.57, 5.15, 28.42], [-3.38, 3.35, 27.8], [-0.83, 3.21, 27.16]], "largest_force_eV_per_A": 0.048}, "notes_on_the_results": {"warnings": ["The joined cell has rearranged, moving an atom of Si in TiSi₂ by 1.2 Å, and another search could end elsewhere."]}, "run_times": ["structure search with the learned potential PET-MAD and D3 (134 atoms): 208 s on 16 vCPUs (AMD EPYC).", "r²SCAN+rVV10 potentials and edges of a bulk crystal in our DFT code (2 atoms): 7 s on 16 vCPUs (AMD EPYC).", "HSE06 band edges of a bulk crystal in our DFT code (2 atoms): 4 s on 16 vCPUs (AMD EPYC).", "r²SCAN+rVV10 relaxation of a slab in our DFT code, 3 runs (54 to 134 atoms): 26 to 439 s each on 16 vCPUs (AMD EPYC).", "r²SCAN+rVV10 single point of a slab in our DFT code, 3 runs (54 to 134 atoms): 58 to 364 s each on 16 vCPUs (AMD EPYC, Intel Xeon)."]}